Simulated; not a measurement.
{"formula": "Y2NiSn", "space_group": "P2_1/m", "property": "Bader charges", "method": {"name": "r²SCAN, with Bader's analysis of the density", "program": "our DFT code", "known_error": "In our tests on over 100 crystals, our DFT code's and VASP's mean charges of an element differed by 0.01 e in the median, and by about 0.3 e at most, in perchlorates, where our DFT code's match a calculation with all the electrons."}, "notes": ["A Bader charge is not an oxidation state: in a salt it's usually smaller, and in an alloy it also counts how the atoms share the space.", "Our own script averages the atoms' charges, and gives any maximum of the density on a bond between two like atoms of a non-metal or metalloid to those atoms.", "Electrons between the atoms, as in an electride, count as an atom's unless the density has a maximum there.", "The values leave out spin–orbit coupling."], "values": {"mean_charges_e": {"Y": 1.58, "Ni": -1.52, "Sn": -1.64}, "mean_basin_volumes_Å3": {"Y": 17.4, "Ni": 25.6, "Sn": 36.0}}, "structure": {"cell": {"a": 6.071, "b": 4.185, "c": 8.124, "beta": 110.81}, "sites": [["Y", "2e", 0.2102, 0.25, 0.4518], ["Y", "2e", 0.2228, 0.25, 0.9], ["Ni", "2e", 0.6529, 0.25, 0.2908], ["Sn", "2e", 0.663, 0.25, 0.7909]], "relaxed_in": "r²SCAN", "starting_structure": "a guess, made by putting other elements into a known structure and scaling its cell"}, "ground_state": {"method": "r²SCAN", "program": "our DFT code", "energy_above_hull_meV_per_atom": 74, "magnetic_order": "none"}, "run_times": {"this_property": ["Our DFT code, r²SCAN single point with Bader charges (8 atoms, 480 k-points): 14 s on 16 vCPUs (AMD EPYC)."]}}